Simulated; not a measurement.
{"material": "I4/mcm Mo₅Si₃(100) on Ia-3 Sc₂O₃(100)", "family": "metals on semiconductors and insulators", "design": {"substrate": "Sc2O3", "film": "Mo5Si3", "fit": 1}, "method": "One abrupt interface between two stoichiometric slabs in vacuum, at 0 K, with the film strained to the substrate. Indices are on the axes of each space group's standard setting. Each crystal was relaxed beforehand in r²SCAN+rVV10 in VASP. The learned potential PET-MAD ranked its faces and endings, and with D3 chose the arrangement, and but for magnetic metals and some other magnets set the film's thinning and inner displacements and each slab's far face, which DFT holds as they are. r²SCAN+rVV10 in our DFT code (PAW, 480 eV, dipole correction) relaxed up to 6 Å on each side of the interface, and the same atoms of each slab alone, for up to three pairs of endings. The values are those of the pair with the highest work of separation less the cost of its two cuts, which is the potential's less what the bare slabs gain in DFT. Band edges are those of the unstrained bulk crystals in HSE06, plus any spin–orbit shift from r²SCAN in VASP, lined up by the atoms' potentials in each slab's middle, and followed to the interface along any field there.", "check_against_measurements": {"summary": "The barriers were compared with published measurements on 249 pairs, whatever face was measured and with a pair's two barriers related by its measured gap, and were 0.45 eV off for electrons and 0.53 for holes (root mean square), with the largest misses on wide gaps. Their differences between two substrates under one metal beat predicting none, though for electrons only narrowly without the gaps of over 5 eV, but those between two metals on one substrate didn't: they were 0.44 eV off against 0.38, though 70% of those measured at 0.2 eV or more had the right sign. The works were compared with those of 62 pairs, mostly from liquid drops on ceramics or glass and then raised by 28% (the median by which the solid metals' calculated surface energies exceed their liquids' measured surface tensions), and were 0.76 J/m² too high on average, most of all on nitrides, SiC and diamond, and their differences were worse than predicting none (1.04 against 0.54 J/m²). The dipole is unchecked. Where two metals' barriers were calculated to differ by 0.65 eV or more, the measured difference was typically a third of that, so a ranking of metals is the calculation's, and may not hold in real contacts. The 25 electron barriers that were calculated at 0.6 eV or less, with 1.5 eV or more for holes, were 0.5 eV too low on average. About a fifth of the library was added after this comparison: most of its magnets, ordered alloys and semimetals, every crystal of over 24 atoms, and those with Pr, Nd or a noble gas. Eleven electron barriers with those metals, seven of them Cr's, were then 0.77 eV off, or 0.43 without Cr on BN, which was 2.2 eV too low. Three more were stopped unfinished.", "properties": {"electron barrier": {"bar": "missed, with an error in a change of substrate of 0.63 eV, against a bar of 0.40 and 1.31 for predicting no change", "least_change_taken_as_resolved": "0.65 eV"}, "hole barrier": {"bar": "missed, with an error in a change of substrate of 0.80 eV, against a bar of 0.40 and 1.71 for predicting no change", "least_change_taken_as_resolved": "0.8 eV"}}, "failed": {"a barrier's change between two metals on one substrate": "an error of 0.44 eV, against a bar of 0.40 and 0.38 for predicting no change", "work of separation": "an error in a change of 1.04 J/m², against a bar of 0.45 and 0.54 for predicting no change"}}, "known_limit": "Against measurements of liquid metals on crystals with a gap, this method's works of separation did worse than predicting no change. They are those of ideal, clean faces, and can be many times the measured ones, above all on diamond, SiC and nitrides.", "warnings": ["Only those faces of Sc₂O₃ that have small cells were tried, so it may have one of lower energy.", "Nothing tests how far the two crystals would react in time, or whether this interface could be grown. Other faces, endings or oxygen contents can give very different values."], "caution": "Some of these results are doubtful; see the notes after them.", "substrate": {"formula": "Sc2O3", "space_group": "Ia-3", "lattice_lengths_A": [9.841, 9.841, 9.841], "face": "(100)", "cells_in_the_ending": 1, "outer_planes_before_relaxing": "O, Sc₂ at 1.2 Å, Sc₂ at 1.5 Å, O₇ at 2.3 Å (the cut goes through a plane of O₈, and leaves it partly filled, with O)", "on_the_relaxed_bare_face": "each element's outermost atom lies at a depth of 0.0 Å for O and 1.2 Å for Sc", "hse06_gap_eV": 5.69, "r2scan_rvv10_gap_without_spin_orbit_coupling_eV": 4.42, "spin_orbit_coupling_included": false, "bare_ionisation_energy_eV": 6.22, "bare_electron_affinity_eV": 0.53}, "film": {"formula": "Mo5Si3", "space_group": "I4/mcm", "lattice_lengths_A": [9.634, 9.634, 4.892], "face": "(100)", "cells_in_the_ending": 1, "outer_planes_before_relaxing": "Mo₂, Si₂ at 1.0 Å, Mo₂ at 1.9 Å, Mo₂Si₂ at 2.7 Å", "on_the_relaxed_bare_face": "each element's outermost atom lies at a depth of 0.0 Å for Mo and 0.5 Å for Si", "note": "The lattice lengths are the unstrained crystal's, and the bare levels the strained film's.", "bare_work_function_eV": 4.19}, "fit": "2 cells of Mo₅Si₃(100) on 1 of Sc₂O₃(100), with [001] along [001], in 96.9 Å² and 256 atoms; the film is strained by +2.2% and +0.6% in the plane and −0.7% along its normal", "values": {"electron_barrier_eV": 1.41, "hole_barrier_eV": 4.27, "work_of_separation_J_per_m2": 1.97, "shortest_distance_across_A": 2.02, "interface_dipole_eV": 2.24}, "standard_errors": {}, "definitions": {"electron_barrier_eV": "The substrate's conduction edge less the Fermi level.", "hole_barrier_eV": "The Fermi level less the substrate's valence edge.", "work_of_separation_J_per_m2": "The energy to part the interface into two relaxed slabs, with the film still strained.", "shortest_distance_across_A": "The shortest distance between an atom of the substrate and one of the film.", "interface_dipole_eV": "How far joining raises the film's levels against the substrate's, from where a common vacuum level puts them."}, "search": ["the learned potential PET-MAD, with D3's dispersion, relaxed 96 placings of 6 pairs of endings, and has a work of separation of 2.13 J/m² for this one", "Sc₂O₃ ends, before relaxing and in one cell of its face, in O, Sc₂ at 1.2 Å, Sc₂ at 1.5 Å, O₇ at 2.3 Å (the cut goes through a plane of O₈, and leaves it partly filled, with O)", "Mo₅Si₃ ends, before relaxing and in one cell of its face, in Mo₂, Si₂ at 1.0 Å, Mo₂ at 1.9 Å, Mo₂Si₂ at 2.7 Å"], "other_endings": ["in the same DFT with Mo₅Si₃ ending in Mo₂, Mo₂Si₂ at 0.7 Å, Mo₂ at 1.5 Å, Si₂ at 2.4 Å, which ranks 0.38 J/m² behind: electron barrier 1.95 eV, hole barrier 3.73 eV, dipole +1.85 eV and work of separation 1.83 J/m², with a bare work function of 4.33 eV for Mo₅Si₃ and Mo–O nearest across (its joined cell's furthest atom, of O, moved 1.17 Å)", "in the same DFT with Sc₂O₃ ending in O₂, Sc₂ at 1.2 Å, Sc₂ at 1.5 Å, O₆ at 2.3 Å (the cut goes through a plane of O₈, and leaves it partly filled, with O₂) and Mo₅Si₃ ending in Mo₂, Mo₂Si₂ at 0.7 Å, Mo₂ at 1.5 Å, Si₂ at 2.4 Å, which ranks 0.52 J/m² behind: electron barrier 1.57 eV, hole barrier 4.12 eV, dipole +0.55 eV and work of separation 1.58 J/m², with a bare ionisation energy of 7.90 eV for Sc₂O₃, a bare work function of 4.33 eV for Mo₅Si₃ and Mo–O nearest across (its joined cell's furthest atom, of O, moved 0.93 Å)"], "bonding": "shortest distance across 2.02 Å (Mo–O, the film's atom first); contacts within 1.17 times their covalent radii and 0.7 Å of both atoms' shortest: Mo–O 7.2 per nm² at 2.02–2.29 Å, Si–Sc 4.1 per nm² at 2.68–3.23 Å, Mo–Sc 2.1 per nm² at 2.80–3.13 Å", "structure": {"cell_A": [[9.841, 0.0, 0.0], [0.0, 9.841, 0.0], [0.0, 0.0, 50.4]], "symbols": "O Sc Sc Sc Sc O O O O O O O O O O O Sc Sc Sc Sc Sc Sc Sc Sc O O O O O O O O O O O O Sc Sc Sc Sc Sc Sc Sc Sc O O O O O O O O O O O O Sc Sc Sc Sc Sc Sc Sc Sc O O O O O O O O O O O O Sc Sc Sc Sc Sc Sc Sc Sc O O O O O O O O O O O O Sc Sc Sc Sc Sc Sc Sc Sc O O O O O O O O O O O O Sc Sc Sc Sc Sc Sc Sc Sc O O O O O O O O O O O O Sc Sc Sc Sc Sc Sc Sc Sc O O O O O O O O O O O Sc Sc Sc Sc O Mo Mo Si Si Mo Mo Mo Mo Si Si Mo Mo Si Si Mo Mo Mo Mo Si Si Mo Mo Mo Mo Si Si Mo Mo Si Si Mo Mo Mo Mo Si Si Mo Mo Mo Mo Si Si Mo Mo Si Si Mo Mo Mo Mo Si Si Mo Mo Mo Mo Si Si Mo Mo Si Si Mo Mo Mo Mo Si Si Mo Mo Mo Mo Si Si Mo Mo Si Si Mo Mo Mo Mo Si Si Mo Mo Mo Mo Si Si Mo Mo Si Si Mo Mo", "substrate_atoms": 160, "positions_from_the_learned_potential_A": [[8.39, 6.14, 7.39], [4.57, 7.18, 8.58], [9.37, 7.32, 8.55], [2.41, 0.12, 8.91], [7.64, 4.93, 8.76], [1.34, 8.16, 9.1], [8.88, 3.5, 9.45], [6.15, 6.56, 9.37], [3.66, 1.53, 9.39], [3.5, 5.94, 9.49], [8.45, 8.69, 9.55], [6.58, 0.97, 9.58], [6.22, 3.91, 9.85], [1.18, 1.06, 10.0], [8.75, 6.11, 10.04], [3.91, 8.7, 9.6], [7.35, 7.49, 10.85], [7.42, 2.4, 10.56], [2.57, 2.32, 10.89], [2.43, 7.29, 10.78], [5.1, 0.45, 10.6], [9.69, 4.53, 10.95], [9.76, 9.53, 10.84], [5.03, 5.15, 10.79], [8.8, 1.18, 11.76], [3.89, 3.72, 11.73], [5.93, 8.7, 11.73], [1.1, 6.07, 11.7], [3.43, 1.04, 12.1], [1.53, 8.73, 12.01], [6.45, 6.02, 12.08], [8.31, 3.84, 12.14], [3.75, 6.43, 12.15], [6.11, 1.56, 12.16], [8.65, 8.36, 12.24], [1.2, 3.4, 12.06], [2.49, 4.91, 12.88], [7.33, 0.06, 12.89], [9.48, 2.44, 13.25], [0.35, 7.39, 13.24], [5.26, 7.39, 13.23], [4.62, 2.43, 13.24], [7.37, 4.92, 13.6], [2.47, 9.83, 13.58], [6.09, 3.4, 14.3], [3.75, 8.32, 14.3], [1.17, 1.52, 14.3], [8.67, 6.44, 14.3], [6.44, 8.78, 14.4], [8.32, 1.07, 14.4], [3.4, 3.85, 14.4], [1.52, 5.99, 14.4], [1.07, 8.67, 14.75], [5.99, 6.09, 14.75], [3.85, 1.17, 14.75], [8.78, 3.75, 14.75], [2.46, 2.46, 15.69], [2.46, 7.38, 15.69], [7.38, 7.38, 15.69], [7.38, 2.46, 15.69], [0.0, 5.27, 15.69], [4.92, 9.49, 15.69], [4.92, 4.57, 15.69], [0.0, 0.35, 15.69], [3.85, 6.09, 16.63], [8.78, 8.67, 16.63], [1.07, 3.75, 16.63], [5.99, 1.17, 16.63], [8.32, 5.99, 16.98], [6.44, 3.85, 16.98], [1.52, 1.07, 16.98], [3.4, 8.78, 16.98], [8.67, 1.52, 17.09], [1.17, 6.44, 17.09], [3.75, 3.4, 17.09], [6.09, 8.32, 17.09], [7.38, 0.0, 17.8], [2.46, 4.92, 17.8], [4.57, 7.38, 18.15], [5.27, 2.46, 18.15], [0.35, 2.46, 18.15], [9.49, 7.38, 18.15], [2.46, 0.0, 18.5], [7.38, 4.92, 18.5], [1.17, 8.32, 19.22], [8.67, 3.4, 19.22], [6.09, 6.44, 19.22], [3.75, 1.52, 19.22], [1.52, 3.85, 19.32], [3.4, 5.99, 19.32], [8.32, 8.78, 19.32], [6.44, 1.07, 19.32], [5.99, 3.75, 19.67], [1.07, 1.17, 19.67], [8.78, 6.09, 19.67], [3.85, 8.67, 19.67], [7.38, 7.38, 20.61], [7.38, 2.46, 20.61], [2.46, 2.46, 20.61], [2.46, 7.38, 20.61], [4.92, 0.35, 20.61], [0.0, 4.57, 20.61], [0.0, 9.49, 20.61], [4.92, 5.27, 20.61], [8.78, 1.17, 21.55], [3.85, 3.75, 21.55], [5.99, 8.67, 21.55], [1.07, 6.09, 21.55], [3.4, 1.07, 21.9], [1.52, 8.78, 21.9], [6.44, 5.99, 21.9], [8.32, 3.85, 21.9], [3.75, 6.44, 22.01], [6.09, 1.52, 22.01], [8.67, 8.32, 22.01], [1.17, 3.4, 22.01], [2.48, 4.9, 22.68], [7.37, 0.03, 22.72], [9.5, 2.45, 23.03], [0.36, 7.4, 23.04], [5.23, 7.4, 23.05], [4.58, 2.48, 23.01], [7.39, 4.95, 23.37], [2.45, 9.82, 23.36], [6.12, 3.44, 24.04], [3.72, 8.36, 24.16], [1.18, 1.46, 24.08], [8.7, 6.46, 24.27], [6.37, 8.85, 24.37], [8.32, 1.08, 24.27], [3.42, 3.81, 24.2], [1.55, 6.01, 24.17], [1.0, 8.67, 24.6], [6.03, 6.15, 24.51], [3.93, 1.15, 24.56], [8.77, 3.77, 24.55], [2.49, 2.35, 25.45], [2.46, 7.43, 25.56], [7.39, 7.48, 25.44], [7.38, 2.58, 25.46], [0.16, 5.22, 25.35], [4.81, 9.58, 25.58], [4.96, 4.63, 25.4], [0.04, 0.35, 25.53], [3.73, 5.98, 26.19], [8.49, 8.88, 26.65], [1.17, 3.68, 26.19], [6.0, 1.16, 26.74], [6.38, 3.88, 26.69], [1.47, 1.11, 26.77], [3.51, 8.7, 26.87], [8.73, 1.88, 26.93], [1.06, 6.39, 26.78], [3.76, 3.24, 26.91], [6.77, 6.93, 27.23], [7.6, 0.46, 27.72], [2.52, 4.85, 27.27], [5.35, 2.84, 27.95], [0.54, 2.41, 27.93], [0.92, 4.29, 28.56], [5.61, 7.85, 43.01], [8.07, 6.47, 43.01], [3.16, 8.89, 42.39], [5.62, 5.43, 42.39], [3.16, 4.52, 41.38], [5.62, 9.8, 41.38], [4.39, 7.16, 40.68], [6.85, 7.15, 40.68], [4.38, 2.23, 40.92], [6.84, 2.23, 40.93], [8.08, 0.05, 40.04], [5.61, 4.42, 40.04], [8.08, 5.49, 39.08], [5.62, 8.82, 39.08], [8.07, 2.93, 38.63], [5.62, 1.54, 38.63], [5.62, 6.38, 38.09], [3.16, 7.93, 38.09], [5.61, 3.9, 37.56], [3.16, 0.56, 37.56], [5.62, 9.36, 36.69], [3.15, 4.95, 36.69], [6.85, 2.23, 35.96], [4.39, 2.23, 35.96], [6.85, 7.15, 35.96], [4.39, 7.15, 35.96], [5.62, 4.95, 35.23], [8.08, 9.35, 35.23], [5.62, 0.59, 34.36], [8.07, 3.88, 34.37], [5.63, 7.94, 33.85], [8.07, 6.37, 33.84], [3.16, 1.52, 33.3], [5.61, 2.94, 33.27], [3.12, 8.84, 32.84], [5.63, 5.48, 32.83], [3.11, 4.41, 31.9], [5.62, 0.07, 31.91], [4.4, 7.21, 31.33], [6.84, 7.18, 31.27], [4.38, 2.24, 30.98], [6.85, 2.21, 30.94], [8.08, 9.78, 30.48], [5.63, 4.47, 30.54], [8.01, 5.4, 29.66], [5.67, 8.93, 29.6], [5.65, 6.5, 28.81], [3.37, 8.01, 28.73], [0.69, 7.85, 43.01], [3.15, 6.47, 43.01], [8.08, 8.89, 42.39], [0.7, 5.43, 42.39], [8.08, 4.52, 41.38], [0.7, 9.8, 41.38], [9.31, 7.16, 40.68], [1.93, 7.15, 40.68], [9.3, 2.23, 40.92], [1.92, 2.23, 40.93], [3.16, 0.05, 40.04], [0.69, 4.42, 40.04], [3.16, 5.49, 39.08], [0.7, 8.82, 39.08], [3.15, 2.93, 38.63], [0.7, 1.54, 38.63], [0.69, 6.38, 38.09], [8.08, 7.93, 38.09], [0.69, 3.9, 37.56], [8.08, 0.56, 37.56], [0.7, 9.36, 36.69], [8.07, 4.95, 36.69], [1.93, 2.23, 35.96], [9.31, 2.23, 35.96], [1.92, 7.15, 35.96], [9.31, 7.15, 35.96], [0.7, 4.95, 35.23], [3.15, 9.35, 35.23], [0.69, 0.59, 34.35], [3.16, 3.88, 34.35], [0.7, 7.94, 33.84], [3.15, 6.38, 33.83], [8.07, 1.52, 33.28], [0.69, 2.95, 33.29], [8.08, 8.85, 32.83], [0.7, 5.51, 32.86], [8.1, 4.38, 31.93], [0.71, 0.03, 31.89], [9.3, 7.17, 31.29], [1.91, 7.16, 31.22], [9.3, 2.18, 31.0], [1.93, 2.2, 31.03], [3.19, 9.78, 30.51], [0.67, 4.42, 30.57], [3.38, 5.59, 29.71], [0.68, 8.86, 29.54], [0.57, 6.4, 28.83], [8.2, 7.66, 28.61]], "relaxed_positions_A": [[8.39, 6.14, 7.39], [4.57, 7.18, 8.58], [9.37, 7.32, 8.55], [2.41, 0.12, 8.91], [7.64, 4.93, 8.76], [1.34, 8.16, 9.1], [8.88, 3.5, 9.45], [6.15, 6.56, 9.37], [3.66, 1.53, 9.39], [3.5, 5.94, 9.49], [8.45, 8.69, 9.55], [6.58, 0.97, 9.58], [6.22, 3.91, 9.85], [1.18, 1.06, 10.0], [8.75, 6.11, 10.04], [3.91, 8.7, 9.6], [7.35, 7.49, 10.85], [7.42, 2.4, 10.56], [2.57, 2.32, 10.89], [2.43, 7.29, 10.78], [5.1, 0.45, 10.6], [9.69, 4.53, 10.95], [9.76, 9.53, 10.84], [5.03, 5.15, 10.79], [8.8, 1.18, 11.76], [3.89, 3.72, 11.73], [5.93, 8.7, 11.73], [1.1, 6.07, 11.7], [3.43, 1.04, 12.1], [1.53, 8.73, 12.01], [6.45, 6.02, 12.08], [8.31, 3.84, 12.14], [3.75, 6.43, 12.15], [6.11, 1.56, 12.16], [8.65, 8.36, 12.24], [1.2, 3.4, 12.06], [2.49, 4.91, 12.88], [7.33, 0.06, 12.89], [9.48, 2.44, 13.25], [0.35, 7.39, 13.24], [5.26, 7.39, 13.23], [4.62, 2.43, 13.24], [7.37, 4.92, 13.6], [2.47, 9.83, 13.58], [6.09, 3.4, 14.3], [3.75, 8.32, 14.3], [1.17, 1.52, 14.3], [8.67, 6.44, 14.3], [6.44, 8.78, 14.4], [8.32, 1.07, 14.4], [3.4, 3.85, 14.4], [1.52, 5.99, 14.4], [1.07, 8.67, 14.75], [5.99, 6.09, 14.75], [3.85, 1.17, 14.75], [8.78, 3.75, 14.75], [2.46, 2.46, 15.69], [2.46, 7.38, 15.69], [7.38, 7.38, 15.69], [7.38, 2.46, 15.69], [0.0, 5.27, 15.69], [4.92, 9.49, 15.69], [4.92, 4.57, 15.69], [0.0, 0.35, 15.69], [3.85, 6.09, 16.63], [8.78, 8.67, 16.63], [1.07, 3.75, 16.63], [5.99, 1.17, 16.63], [8.32, 5.99, 16.98], [6.44, 3.85, 16.98], [1.52, 1.07, 16.98], [3.4, 8.78, 16.98], [8.67, 1.52, 17.09], [1.17, 6.44, 17.09], [3.75, 3.4, 17.09], [6.09, 8.32, 17.09], [7.38, 0.0, 17.8], [2.46, 4.92, 17.8], [4.57, 7.38, 18.15], [5.27, 2.46, 18.15], [0.35, 2.46, 18.15], [9.49, 7.38, 18.15], [2.46, 0.0, 18.5], [7.38, 4.92, 18.5], [1.17, 8.32, 19.22], [8.67, 3.4, 19.22], [6.09, 6.44, 19.22], [3.75, 1.52, 19.22], [1.52, 3.85, 19.32], [3.4, 5.99, 19.32], [8.32, 8.78, 19.32], [6.44, 1.07, 19.32], [5.99, 3.75, 19.67], [1.07, 1.17, 19.67], [8.78, 6.09, 19.67], [3.85, 8.67, 19.67], [7.38, 7.38, 20.61], [7.38, 2.46, 20.61], [2.46, 2.46, 20.61], [2.46, 7.38, 20.61], [4.92, 0.35, 20.61], [0.0, 4.57, 20.61], [0.0, 9.49, 20.61], [4.92, 5.27, 20.61], [8.78, 1.17, 21.55], [3.85, 3.75, 21.55], [5.99, 8.67, 21.55], [1.07, 6.09, 21.55], [3.4, 1.07, 21.9], [1.52, 8.78, 21.9], [6.44, 5.99, 21.9], [8.32, 3.85, 21.9], [3.75, 6.44, 22.01], [6.09, 1.52, 22.01], [8.67, 8.32, 22.01], [1.17, 3.4, 22.01], [2.48, 4.91, 22.72], [7.38, 0.02, 22.74], [9.5, 2.45, 23.07], [0.36, 7.39, 23.07], [5.24, 7.4, 23.08], [4.58, 2.47, 23.04], [7.4, 4.94, 23.4], [2.46, 9.82, 23.39], [6.13, 3.42, 24.06], [3.73, 8.36, 24.13], [1.18, 1.47, 24.09], [8.7, 6.45, 24.27], [6.38, 8.83, 24.35], [8.32, 1.07, 24.27], [3.43, 3.8, 24.19], [1.53, 6.0, 24.17], [1.01, 8.67, 24.6], [6.03, 6.12, 24.51], [3.93, 1.15, 24.56], [8.78, 3.77, 24.56], [2.5, 2.36, 25.49], [2.48, 7.43, 25.57], [7.39, 7.46, 25.46], [7.39, 2.55, 25.5], [0.16, 5.23, 25.42], [4.82, 9.58, 25.61], [4.97, 4.6, 25.44], [0.04, 0.35, 25.57], [3.71, 5.95, 26.14], [8.47, 8.87, 26.63], [1.2, 3.7, 26.2], [6.03, 1.15, 26.71], [6.4, 3.85, 26.72], [1.48, 1.11, 26.76], [3.48, 8.73, 26.82], [8.78, 1.86, 26.93], [1.14, 6.4, 26.79], [3.78, 3.26, 26.92], [6.68, 6.95, 27.22], [7.63, 0.46, 27.75], [2.54, 4.87, 27.31], [5.36, 2.79, 27.98], [0.57, 2.38, 27.99], [0.88, 4.31, 28.54], [5.58, 7.93, 43.01], [8.04, 6.55, 43.01], [3.12, 8.97, 42.39], [5.58, 5.51, 42.39], [3.12, 4.6, 41.38], [5.58, 9.88, 41.38], [4.35, 7.24, 40.68], [6.81, 7.24, 40.68], [4.35, 2.32, 40.92], [6.81, 2.32, 40.93], [8.04, 0.13, 40.04], [5.58, 4.5, 40.04], [8.04, 5.57, 39.08], [5.58, 8.9, 39.08], [8.04, 3.01, 38.63], [5.58, 1.62, 38.63], [5.58, 6.46, 38.09], [3.12, 8.01, 38.09], [5.58, 3.98, 37.56], [3.12, 0.64, 37.56], [5.58, 9.44, 36.69], [3.12, 5.03, 36.69], [6.81, 2.31, 35.96], [4.35, 2.31, 35.96], [6.81, 7.23, 35.96], [4.35, 7.23, 35.96], [5.58, 5.03, 35.23], [8.04, 9.44, 35.23], [5.58, 0.68, 34.38], [8.04, 3.94, 34.4], [5.6, 8.04, 33.86], [8.04, 6.45, 33.83], [3.13, 1.6, 33.31], [5.57, 3.03, 33.29], [3.08, 8.91, 32.83], [5.58, 5.6, 32.82], [3.09, 4.5, 31.92], [5.58, 0.11, 31.93], [4.37, 7.32, 31.32], [6.81, 7.25, 31.2], [4.34, 2.29, 31.0], [6.81, 2.27, 30.97], [8.04, 9.9, 30.49], [5.59, 4.52, 30.58], [7.99, 5.42, 29.7], [5.64, 9.0, 29.59], [5.7, 6.48, 28.92], [3.22, 8.18, 28.76], [0.66, 7.93, 43.01], [3.12, 6.55, 43.01], [8.04, 8.97, 42.39], [0.66, 5.51, 42.39], [8.04, 4.6, 41.38], [0.66, 9.88, 41.38], [9.27, 7.24, 40.68], [1.89, 7.24, 40.68], [9.27, 2.32, 40.92], [1.89, 2.32, 40.93], [3.12, 0.13, 40.04], [0.66, 4.5, 40.04], [3.12, 5.57, 39.08], [0.66, 8.9, 39.08], [3.12, 3.01, 38.63], [0.66, 1.62, 38.63], [0.66, 6.46, 38.09], [8.04, 8.01, 38.09], [0.66, 3.98, 37.56], [8.04, 0.64, 37.56], [0.66, 9.44, 36.69], [8.04, 5.03, 36.69], [1.89, 2.31, 35.96], [9.27, 2.31, 35.96], [1.89, 7.23, 35.96], [9.27, 7.23, 35.96], [0.66, 5.03, 35.23], [3.12, 9.44, 35.23], [0.66, 0.68, 34.36], [3.12, 3.96, 34.37], [0.66, 8.03, 33.82], [3.11, 6.46, 33.83], [8.03, 1.61, 33.3], [0.66, 3.02, 33.28], [8.04, 8.91, 32.79], [0.66, 5.58, 32.84], [8.05, 4.46, 31.97], [0.68, 0.09, 31.89], [9.27, 7.23, 31.26], [1.87, 7.22, 31.22], [9.27, 2.26, 31.0], [1.9, 2.28, 31.04], [3.14, 9.85, 30.5], [0.63, 4.49, 30.55], [3.36, 5.72, 29.72], [0.62, 8.9, 29.54], [0.44, 6.43, 28.76], [8.16, 7.63, 28.53]], "largest_force_eV_per_A": 0.05}, "notes_on_the_results": {"warnings": ["The slab of Sc₂O₃ carries a field, by which its levels are put 0.21 eV lower at the interface than in its middle. The values are less sure for that.", "Sc₂O₃'s bare levels, and so the dipole, are those of its partly filled plane, and may be far from a real surface's. So may the line-up, where the crystals hardly bond.", "The joined cell has rearranged, moving an atom of O in Sc₂O₃ by 1.5 Å, and another search could end elsewhere.", "The crystals have begun to react or mix, and the values include that. These atoms have lost at least half of their shortest bonds to their own crystal, and are bonded to the other: 1 O of Sc₂O₃ (from Sc to Mo)."]}, "run_times": ["structure search with the learned potential PET-MAD and D3 (256 atoms): 1,696 s on 16 vCPUs (AMD EPYC).", "r²SCAN+rVV10 potentials and edges of a bulk crystal in our DFT code (40 atoms): 10 s on 16 vCPUs (Intel Xeon).", "HSE06 band edges of a bulk crystal in our DFT code (40 atoms): 41 s on 60 vCPUs (AMD EPYC).", "r²SCAN+rVV10 relaxation of a slab in our DFT code, 7 runs (96 to 256 atoms): 117 to 2,070 s each on 16 vCPUs (AMD EPYC, Intel Xeon).", "r²SCAN+rVV10 single point of a slab in our DFT code, 3 runs (256 atoms): 398 to 770 s each on 60 vCPUs (Intel Xeon).", "r²SCAN+rVV10 single point of a slab in our DFT code, 4 runs (96 to 160 atoms): 95 to 420 s each on 16 vCPUs (Intel Xeon)."]}